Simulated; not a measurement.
{"series": "Adsorption of B2H6 on β-Ga₂O₃(010)", "what_changes": "how the surface is ended", "about": "These values are gathered from the members' own records, and the series may have further members that aren't given here. A pair of members is compared in the methods that have both. The methods disagree on it if two put it in opposite orders, each by more than any stated margin, and it's otherwise too close to tell if one is within that margin. Signs are counted likewise. A percentage is null where the mean size is within the margin. Agreement between methods doesn't show that they're right.", "quantities": [{"quantity": "adsorption energy, in eV", "methods_and_checks": ["Plane-wave PAW DFT, with one adsorbate in a periodic slab's cell. A learned potential proposed the poses, r²SCAN+rVV10 relaxed the best, and the other functionals took its lowest structure, which they relaxed again on metals and left as it was elsewhere, so another form may be lower in them. Each value is for the lowest structure found in which the adsorbate stays whole, counted from the clean slab and the free adsorbate, and is negative for binding. A member that reacted in every start, or in effect in its lowest structure, is missing. Reactions weren't searched for and no barrier was calculated, so a member with no remark on a lower product may be only metastable too. Members can also differ in their cell, as each one's coverage shows, and unlike surfaces in their slab's thickness and in how fully they're ended."], "members": [{"member": "bare β-Ga₂O₃(010)", "note": "0.7 per nm²; H partly bonded to the surface's Ga at 1.99 Å; counted from a metastable form of the clean slab; the search also met a lower product of a reaction, at -2.62 eV in r²SCAN+rVV10; its class is unchecked against measurements", "r²SCAN+rVV10": -0.76, "rev-vdW-DF2": -0.59, "RPBE-D3": -0.49, "HSE06-D3": -0.73, "ωB97M-V": -0.67}, {"member": "fluorinated β-Ga₂O₃(010), with 2.9 terminal F and 8.7 bridging F per nm²", "note": "0.7 per nm²; H partly bonded to the surface's Ga at 1.88 Å; counted from a metastable form of the clean slab; its class is unchecked against measurements", "r²SCAN+rVV10": -0.67, "rev-vdW-DF2": -0.54, "RPBE-D3": -0.44, "HSE06-D3": -0.59, "ωB97M-V": -0.61}, {"member": "hydroxylated β-Ga₂O₃(010), with 5.8 terminal OH and 5.8 bridging OH per nm²", "note": "0.7 per nm²; no bond to the surface; counted from a metastable form of the clean slab; its class is unchecked against measurements", "r²SCAN+rVV10": -0.44, "rev-vdW-DF2": -0.38, "RPBE-D3": -0.42, "HSE06-D3": -0.4, "ωB97M-V": -0.44}], "agreement": {"margin": 0.05, "all methods": {"on_each_member's_sign": {"agree": 3, "disagree": 0}, "on_each_pair's_order": {"agree": 1, "disagree": 0, "too_close_to_tell": 2}}, "rev-vdW-DF2 against r²SCAN+rVV10": {"on_each_member's_sign": {"agree": 3, "disagree": 0}, "on_each_pair's_order": {"agree": 2, "disagree": 0, "too_close_to_tell": 1}, "mean_difference": 0.12, "mean_absolute_difference_as_percent_of_the_mean_size": 19.3, "mean_absolute_difference_in_changes_between_members_as_percent_of_their_mean_size": 34.4}, "RPBE-D3 against r²SCAN+rVV10": {"on_each_member's_sign": {"agree": 3, "disagree": 0}, "on_each_pair's_order": {"agree": 1, "disagree": 0, "too_close_to_tell": 2}, "mean_difference": 0.173, "mean_absolute_difference_as_percent_of_the_mean_size": 27.8, "mean_absolute_difference_in_changes_between_members_as_percent_of_their_mean_size": 78.1}, "HSE06-D3 against r²SCAN+rVV10": {"on_each_member's_sign": {"agree": 3, "disagree": 0}, "on_each_pair's_order": {"agree": 3, "disagree": 0}, "mean_difference": 0.05, "mean_absolute_difference_as_percent_of_the_mean_size": 8.0, "mean_absolute_difference_in_changes_between_members_as_percent_of_their_mean_size": 15.6}, "ωB97M-V against r²SCAN+rVV10": {"on_each_member's_sign": {"agree": 3, "disagree": 0}, "on_each_pair's_order": {"agree": 3, "disagree": 0}, "mean_difference": 0.05, "mean_absolute_difference_as_percent_of_the_mean_size": 8.0, "mean_absolute_difference_in_changes_between_members_as_percent_of_their_mean_size": 28.1}}}]}